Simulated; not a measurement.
{"formula": "Ti2Nb3Ru", "space_group": "P6_3/mmc", "property": "orbital make-up of the electronic states", "method": {"name": "r²SCAN, with Löwdin's projections of the states", "program": "our DFT code", "known_error": "In our tests on 61 crystals, our DFT code and VASP agreed within 0.05 eV on a centre and 1 point on a share nine times in ten, but another choice of orbitals often changes a share by 10 to 60% of itself, and typically moves a centre by 0.1 eV, or by 0.3 for an early metal's d and 0.7 for a metal's p."}, "notes": ["Our DFT code projects the states on free atoms' orbitals, made orthogonal by Löwdin's method, and our own script averages over energy, so counts and shares are approximate.", "A shell's centre is the mean energy of the middle 80% of its filled states, over all its element's atoms, and its marks are the means around their 10% and 90% points. Its count includes its share of the bonds, so a formally empty shell has one too.", "Energies are from the Fermi level, and states are counted down to −12 eV, or −17 for Ti 3d and Nb 4d. A shell may have gaps between its marks, so its centre is a mean and needn't be a level. Weight in a distant band can pull a mark far out, and the centre too.", "Densities of states are of both spins, and are converged to about 5%, except beside narrow peaks and in dips. Those at the Fermi level are averaged over about 0.1 eV, so beside a steep edge they take in its tail.", "The rest of the states lies in shells that aren't named, such as most elements' outer s, or in no orbital, as between the atoms. Most metals' empty p shells aren't projected on, so their neighbours' counts and shares take in part of that weight."], "structure": {"cell": {"a": 5.465, "c": 8.244}, "sites": [["Ti", "4f", "1/3", "2/3", 0.0616], ["Nb", "6h", 0.8307, 0.6614, 0.25], ["Ru", "2a", 0, 0, 0]], "relaxed_in": "r²SCAN", "starting_structure": "a guess, made by putting other elements into a known structure and scaling its cell"}, "values": {"filled_shells": {"Ti 3d": {"electrons_per_atom": 2.7, "centre_eV": -1.08, "lower_mark_eV": -3.0, "upper_mark_eV": -0.3}, "Nb 4d": {"electrons_per_atom": 4.3, "centre_eV": -2.0, "lower_mark_eV": -4.0, "upper_mark_eV": -0.5}, "Ru 4d": {"electrons_per_atom": 7.3, "centre_eV": -2.95, "lower_mark_eV": -4.1, "upper_mark_eV": -1.1}}, "states_at_the_fermi_level_per_eV_per_atom": 0.55, "mean_states_per_eV_per_atom_in_ranges_from_the_fermi_level": {"−1.5 to 0 eV": 1.26, "−0.3 to 0 eV": 0.8, "0 to 0.3 eV": 0.53, "0 to 1.5 eV": 1.05}, "shares_at_the_fermi_level_percent": {"Nb 4d": 44, "Ti 3d": 38, "Ru 4d": 6, "the rest": 12}, "states_at_the_fermi_level_per_eV_per_atom_of_its_element": {"Ti 3d": 0.63, "Nb 4d": 0.49, "Ru 4d": 0.19}}, "ground_state": {"method": "r²SCAN", "program": "our DFT code", "energy_above_hull_meV_per_atom": 225, "magnetic_order": "none"}, "notes_on_the_results": {"notes": ["Within 1.5 eV of the Fermi level the density of states, per eV and atom and averaged over about 0.1 eV, is highest (1.79) at −0.75 eV. It stays above half of that from −1.28 to −0.23 eV. Within 1.5 eV of the Fermi level it is lowest (0.49) at +0.10 eV."]}, "run_times": {"this_property": ["Our DFT code, r²SCAN single point with density of states (12 atoms, 320 k-points, 1,568-point k-mesh for the density of states): 18 s on 16 vCPUs (AMD EPYC)."]}}